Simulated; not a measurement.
{"material": "amorphous Si₆₄Al₃₆ oxynitride with 27% N", "family": "silicate, aluminate and oxynitride glasses", "design": {"Al": 36, "Mg": 0, "Sr": 0, "La": 0, "Y": 0, "Sc": 0, "Ta": 0, "Ti": 0, "nitrogen": 27}, "nominal_atomic_percent": {"Si": 24.58, "Al": 13.83, "O": 44.96, "N": 16.63}, "method": "One small cell of this glass, which a learned potential quenched from the melt. r²SCAN in the DFT code relaxed the atoms without spin, in a cell whose volume the potential had set, and HSE06 was run on the result. A gap lies between a cell's highest filled and lowest empty levels at Γ, so tail and defect states count. The formation energy is from the elements' crystals and O₂ and N₂ molecules, with no correction. The quench is many orders of magnitude faster than any real melt's, and the glass has no hydrogen or pores, so a deposited film may be denser or lighter. This composition may crystallise, unmix or lose nitrogen when it is really melted.", "check_against_measurements": "None of these values has been checked against measurements.", "atoms_in_the_cell": {"Al": 11, "N": 13, "O": 35, "Si": 19}, "shows_crystalline_order": false, "formation_energy_ev_per_atom": -2.369, "r2scan_gap_ev": 3.057, "hse06_gap_ev": 3.998, "relaxation": {"converged": true, "steps": 9, "energy_change_ev": -0.118, "largest_force_left_ev_per_angstrom": 0.012}, "structure_from_the_learned_potential": {"cubic_cell_side_angstrom": 9.915, "positions_angstrom": {"Al": [[7.151, 9.223, 4.982], [0.598, 6.07, 7.421], [1.709, 8.734, 5.714], [0.064, 2.968, 8.086], [7.656, 6.271, 6.843], [0.049, 6.533, 0.884], [4.687, 3.588, 0.7], [5.765, 3.774, 8.098], [2.733, 1.653, 5.408], [7.962, 3.753, 0.287], [8.826, 0.623, 9.674]], "N": [[2.846, 4.018, 1.069], [7.126, 6.946, 8.495], [5.447, 9.418, 7.957], [6.202, 4.572, 9.837], [6.509, 7.473, 1.206], [4.186, 7.171, 2.935], [0.683, 9.872, 9.691], [6.379, 2.247, 7.228], [2.833, 8.822, 9.06], [7.187, 2.941, 4.526], [5.349, 2.532, 2.102], [3.043, 1.269, 1.058], [8.717, 2.425, 9.289]], "O": [[8.055, 3.354, 2.111], [0.339, 4.622, 8.303], [3.894, 1.517, 6.856], [5.782, 4.9, 3.169], [8.664, 0.116, 4.958], [8.107, 9.561, 8.379], [9.127, 2.426, 6.389], [0.636, 7.051, 9.2], [3.307, 8.902, 6.367], [2.126, 2.971, 6.431], [1.871, 2.539, 8.835], [3.054, 4.887, 3.617], [0.522, 4.494, 2.65], [2.167, 6.066, 6.621], [1.772, 7.904, 4.206], [4.374, 2.844, 8.997], [1.73, 6.431, 1.893], [9.906, 2.217, 3.876], [4.874, 9.681, 2.249], [5.811, 0.306, 5.403], [4.115, 4.352, 7.31], [7.049, 4.558, 6.879], [1.231, 0.625, 5.478], [9.212, 7.658, 1.957], [2.272, 8.888, 1.845], [8.022, 0.01, 1.24], [8.477, 5.531, 0.537], [9.236, 6.168, 6.285], [4.643, 5.952, 5.375], [6.9, 8.505, 3.332], [0.6, 2.38, 1.34], [7.134, 7.996, 6.28], [4.335, 6.93, 7.795], [0.756, 8.348, 7.126], [3.433, 1.48, 3.84]], "Si": [[6.943, 6.206, 0.066], [4.202, 1.27, 2.408], [5.446, 8.183, 2.38], [2.262, 9.765, 0.489], [6.483, 3.35, 3.121], [7.85, 8.465, 1.837], [5.479, 0.879, 6.87], [3.731, 5.869, 6.731], [9.662, 3.062, 2.551], [2.488, 7.664, 2.817], [4.483, 5.688, 3.789], [2.059, 2.576, 0.607], [9.644, 1.329, 5.18], [1.121, 8.572, 8.686], [2.096, 4.846, 2.315], [6.96, 8.547, 7.93], [3.189, 2.882, 7.727], [3.963, 8.542, 7.812], [7.395, 3.034, 6.133]]}}, "structure_relaxed_by_dft": {"cubic_cell_side_angstrom": 9.915, "positions_angstrom": {"Al": [[7.135, 9.209, 5.003], [0.601, 6.095, 7.329], [1.703, 8.722, 5.711], [0.052, 3.014, 8.081], [7.684, 6.261, 6.839], [0.04, 6.582, 0.874], [4.696, 3.593, 0.713], [5.791, 3.766, 8.11], [2.744, 1.639, 5.425], [7.974, 3.757, 0.291], [8.801, 0.628, 9.657]], "N": [[2.849, 4.013, 1.107], [7.157, 6.934, 8.499], [5.447, 9.399, 7.955], [6.21, 4.573, 9.859], [6.515, 7.491, 1.201], [4.191, 7.184, 2.938], [0.661, 9.862, 9.686], [6.399, 2.231, 7.264], [2.816, 8.819, 9.023], [7.12, 2.949, 4.56], [5.332, 2.539, 2.124], [3.03, 1.271, 1.048], [8.717, 2.437, 9.27]], "O": [[8.061, 3.356, 2.12], [0.312, 4.666, 8.24], [3.901, 1.516, 6.874], [5.798, 4.921, 3.138], [8.665, 0.072, 5.012], [8.11, 9.541, 8.358], [9.111, 2.419, 6.385], [0.61, 7.071, 9.2], [3.306, 8.885, 6.345], [2.14, 2.977, 6.434], [1.87, 2.579, 8.833], [3.088, 4.905, 3.629], [0.557, 4.446, 2.773], [2.19, 6.052, 6.565], [1.764, 7.907, 4.194], [4.376, 2.842, 9.014], [1.71, 6.408, 1.917], [9.868, 2.136, 3.85], [4.865, 9.688, 2.222], [5.824, 0.322, 5.42], [4.137, 4.347, 7.313], [7.081, 4.545, 6.912], [1.225, 0.626, 5.512], [9.212, 7.698, 1.951], [2.276, 8.866, 1.815], [7.997, 0.044, 1.243], [8.491, 5.537, 0.541], [9.233, 6.19, 6.201], [4.675, 5.949, 5.364], [6.885, 8.546, 3.322], [0.604, 2.423, 1.343], [7.122, 7.974, 6.286], [4.34, 6.922, 7.775], [0.755, 8.3, 7.114], [3.428, 1.455, 3.845]], "Si": [[6.947, 6.212, 0.071], [4.184, 1.268, 2.406], [5.444, 8.195, 2.364], [2.263, 9.76, 0.461], [6.475, 3.352, 3.141], [7.848, 8.498, 1.84], [5.487, 0.874, 6.897], [3.744, 5.856, 6.711], [9.661, 3.047, 2.572], [2.483, 7.665, 2.811], [4.513, 5.695, 3.78], [2.058, 2.593, 0.606], [9.627, 1.301, 5.208], [1.105, 8.567, 8.672], [2.094, 4.833, 2.36], [6.957, 8.529, 7.925], [3.203, 2.887, 7.729], [3.966, 8.533, 7.796], [7.389, 3.028, 6.155]]}}, "run_times": ["a learned potential's quench at 7 K/ps in LAMMPS, 4 melts to a run, 4 runs (401 atoms): 4,403 to 4,425 s each on 4 vCPUs (AMD EPYC).", "a learned potential's quench of 6 small cells in LAMMPS (78 atoms): 207 s on 4 vCPUs (AMD EPYC).", "r²SCAN relaxation, 6 runs (78 to 81 atoms): 16 to 38 s each on 16 vCPUs (AMD EPYC).", "r²SCAN single point, 6 runs (78 to 81 atoms): 5 to 12 s each on 16 vCPUs (AMD EPYC, Intel Xeon).", "HSE06 single point, 6 runs (78 to 81 atoms): 13 to 24 s each on 16 vCPUs (AMD EPYC, Intel Xeon)."]}